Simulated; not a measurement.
{"formula": "BaPt6B2", "space_group": "P6/mmm", "property": "orbital make-up of the electronic states", "method": {"name": "r²SCAN, with Löwdin's projections of the states", "program": "our DFT code", "known_error": "In our tests on 61 crystals, our DFT code and VASP agreed within 0.05 eV on a centre and 1 point on a share nine times in ten, but another choice of orbitals often changes a share by 10 to 60% of itself, and typically moves a centre by 0.1 eV, or by 0.3 for an early metal's d and 0.7 for a metal's p."}, "notes": ["Our DFT code projects the states on free atoms' orbitals, made orthogonal by Löwdin's method, and our own script averages over energy, so counts and shares are approximate.", "A shell's centre is the mean energy of the middle 80% of its filled states, over all its element's atoms, and its marks are the means around their 10% and 90% points. Its count includes its share of the bonds, so a formally empty shell has one too.", "Energies are from the Fermi level, and states are counted down to −12 eV, or −17 for Ba 5p and B 2p. A shell may have gaps between its marks, so its centre is a mean and needn't be a level. Weight in a distant band can pull a mark far out, and the centre too.", "Densities of states are of both spins, and are converged to about 5%, except beside narrow peaks and in dips. Those at the Fermi level are averaged over about 0.1 eV, so beside a steep edge they take in its tail.", "The rest of the states lies in shells that aren't named, such as most elements' outer s, or in no orbital, as between the atoms. Most metals' empty p shells aren't projected on, so their neighbours' counts and shares take in part of that weight.", "The empty d shell of Ba is projected on for the shares, and not for the counts.", "The d shell of Ba is wide enough to take in part of the neighbours' states, so its weight at the Fermi level can be too high.", "These states are calculated without spin–orbit coupling, which would split Ba 5p and Pt 5d."], "structure": {"cell": {"a": 5.721, "c": 5.492}, "sites": [["Ba", "1a", 0, 0, 0], ["Pt", "6i", 0.5, 0, 0.2486], ["B", "2d", "1/3", "2/3", 0.5]], "relaxed_in": "r²SCAN", "starting_structure": "a guess, made by putting other elements into another crystal's structure, and relaxing or resizing it with learned potentials"}, "values": {"filled_shells": {"Ba 5p": {"electrons_per_atom": 6.0, "centre_eV": -12.52, "lower_mark_eV": -12.7, "upper_mark_eV": -9.8}, "Pt 5d": {"electrons_per_atom": 9.0, "centre_eV": -3.27, "lower_mark_eV": -5.9, "upper_mark_eV": -1.4}, "B 2p": {"electrons_per_atom": 2.5, "centre_eV": -5.16, "lower_mark_eV": -7.2, "upper_mark_eV": -1.3}}, "states_at_the_fermi_level_per_eV_per_atom": 0.27, "mean_states_per_eV_per_atom_in_ranges_from_the_fermi_level": {"−1.5 to 0 eV": 0.56, "−0.3 to 0 eV": 0.29, "0 to 0.3 eV": 0.25, "0 to 1.5 eV": 0.23}, "shares_at_the_fermi_level_percent": {"Pt 5d": 67, "B 2p": 13, "Ba 5d": 3, "the rest": 16}, "states_at_the_fermi_level_per_eV_per_atom_of_its_element": {"Ba 5d": 0.081, "Pt 5d": 0.27, "B 2p": 0.16}}, "ground_state": {"method": "r²SCAN", "program": "our DFT code", "energy_above_hull_meV_per_atom": 0, "magnetic_order": "none"}, "notes_on_the_results": {"notes": ["Within 1.5 eV of the Fermi level the density of states, per eV and atom and averaged over about 0.1 eV, is highest (1.08) at the lower end of that range. Within 1.5 eV of the Fermi level it is lowest (0.13) at +1.00 eV."]}, "run_times": {"this_property": ["Our DFT code, r²SCAN single point with density of states, 2 runs (9 atoms, 7×7×7 k-mesh, 2,028-point k-mesh for the density of states): 39 to 42 s each on 4 vCPUs (AMD EPYC).", "Of these, the runs added for the analysis of the shells (methods run: r²SCAN) used 2.8 vCPU-minutes.", "Of these, the runs added for the analysis of the Fermi level (methods run: r²SCAN) used 2.6 vCPU-minutes.", "A calculation may also rest on runs that weren't added for it."]}}